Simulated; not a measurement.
{"series": "Ordered monolayers: Si–H* + R–CH=CH₂ → Si–CH₂CH₂R*; Si(111), with one H on each top Si atom; 3.91 molecules per nm²", "what_changes": "the tail", "about": "These values are gathered from the members' own records, and the series may have further members that aren't given here. A pair of members is compared in the methods that have both. The methods disagree on it if two put it in opposite orders, each by more than any stated margin, and it's otherwise too close to tell if one is within that margin. Signs are counted likewise. A percentage is null where the mean size is within the margin. Agreement between methods doesn't show that they're right.", "quantities": [{"quantity": "the energy of the equation, per molecule, in eV", "methods_and_checks": ["Plane-wave PAW DFT in VASP 6.6.1, at 0 K with no vibrations. rev-vdW-DF2 relaxed the structures, and r²SCAN+rVV10, optB88-vdW and BEEF-vdW are single points on those. These calculations missed our marks against measured monolayers, as their changes of work function are off by 69 to 87%, mostly too negative, and their energies are unchecked. A second, harder search of 55 random layers found a packing over 0.1 eV lower for 3 of them, by up to 0.3 eV (16%). It moved their changes of work function, which depend strongly on the packing, by about 0.14 eV (12%) on average, and by up to 1.6 eV."], "members": [{"member": "R = ethyl", "rev-vdW-DF2": -1.55, "r²SCAN+rVV10": -1.63, "optB88-vdW": -1.61, "BEEF-vdW": -1.27}, {"member": "R = butyl", "rev-vdW-DF2": -1.67, "r²SCAN+rVV10": -1.74, "optB88-vdW": -1.79, "BEEF-vdW": -1.39}, {"member": "R = pentafluorophenyl", "rev-vdW-DF2": -1.84, "r²SCAN+rVV10": -1.96, "optB88-vdW": -2.04, "BEEF-vdW": -1.65}, {"member": "R = phenyl", "rev-vdW-DF2": -1.68, "r²SCAN+rVV10": -1.76, "optB88-vdW": -1.81, "BEEF-vdW": -1.43}, {"member": "R = benzyl", "rev-vdW-DF2": -1.82, "r²SCAN+rVV10": -1.91, "optB88-vdW": -1.99, "BEEF-vdW": -1.44}, {"member": "R = octyl", "rev-vdW-DF2": -2.02, "r²SCAN+rVV10": -2.1, "optB88-vdW": -2.3, "BEEF-vdW": -1.69}, {"member": "R = 11-aminoundecyl", "rev-vdW-DF2": -2.41, "r²SCAN+rVV10": -2.53, "optB88-vdW": -2.83, "BEEF-vdW": -1.77}, {"member": "R = undec-10-enyl", "rev-vdW-DF2": -2.25, "r²SCAN+rVV10": -2.33, "optB88-vdW": -2.62, "BEEF-vdW": -1.86}, {"member": "R = undecyl", "rev-vdW-DF2": -2.25, "r²SCAN+rVV10": -2.35, "optB88-vdW": -2.63, "BEEF-vdW": -1.67}, {"member": "R = 12,12,12-trifluorododecyl", "rev-vdW-DF2": -2.36, "r²SCAN+rVV10": -2.45, "optB88-vdW": -2.81, "BEEF-vdW": -1.95}, {"member": "R = biphenyl-4-yl", "rev-vdW-DF2": -2.04, "r²SCAN+rVV10": -2.12, "optB88-vdW": -2.29, "BEEF-vdW": -1.73}, {"member": "R = dodecyl", "rev-vdW-DF2": -2.35, "r²SCAN+rVV10": -2.45, "optB88-vdW": -2.77, "BEEF-vdW": -1.73}, {"member": "R = octadecyl", "rev-vdW-DF2": -2.88, "r²SCAN+rVV10": -2.99, "optB88-vdW": -3.51, "BEEF-vdW": -2.05}], "agreement": {"margin": 0.1, "all methods": {"on_each_member's_sign": {"agree": 13, "disagree": 0}, "on_each_pair's_order": {"agree": 52, "disagree": 1, "too_close_to_tell": 25}}, "r²SCAN+rVV10 against rev-vdW-DF2": {"on_each_member's_sign": {"agree": 13, "disagree": 0}, "on_each_pair's_order": {"agree": 68, "disagree": 0, "too_close_to_tell": 10}, "mean_difference": -0.0923, "mean_absolute_difference_as_percent_of_the_mean_size": 4.4, "mean_absolute_difference_in_changes_between_members_as_percent_of_their_mean_size": 4.3}, "optB88-vdW against rev-vdW-DF2": {"on_each_member's_sign": {"agree": 13, "disagree": 0}, "on_each_pair's_order": {"agree": 69, "disagree": 0, "too_close_to_tell": 9}, "mean_difference": -0.298, "mean_absolute_difference_as_percent_of_the_mean_size": 14.3, "mean_absolute_difference_in_changes_between_members_as_percent_of_their_mean_size": 43.8}, "BEEF-vdW against rev-vdW-DF2": {"on_each_member's_sign": {"agree": 13, "disagree": 0}, "on_each_pair's_order": {"agree": 53, "disagree": 0, "too_close_to_tell": 25}, "mean_difference": 0.422, "mean_absolute_difference_as_percent_of_the_mean_size": 20.2, "mean_absolute_difference_in_changes_between_members_as_percent_of_their_mean_size": 48.8}}}, {"quantity": "the change of work function, in eV", "methods_and_checks": ["Plane-wave PAW DFT in VASP 6.6.1, at 0 K with no vibrations. rev-vdW-DF2 relaxed the structures, and r²SCAN+rVV10, optB88-vdW and BEEF-vdW are single points on those. These calculations missed our marks against measured monolayers, as their changes of work function are off by 69 to 87%, mostly too negative, and their energies are unchecked. A second, harder search of 55 random layers found a packing over 0.1 eV lower for 3 of them, by up to 0.3 eV (16%). It moved their changes of work function, which depend strongly on the packing, by about 0.14 eV (12%) on average, and by up to 1.6 eV."], "members": [{"member": "R = ethyl", "rev-vdW-DF2": -0.72, "r²SCAN+rVV10": -0.73, "optB88-vdW": -0.73, "BEEF-vdW": -0.72}, {"member": "R = butyl", "rev-vdW-DF2": -0.73, "r²SCAN+rVV10": -0.73, "optB88-vdW": -0.73, "BEEF-vdW": -0.72}, {"member": "R = pentafluorophenyl", "rev-vdW-DF2": 1.01, "r²SCAN+rVV10": 1.01, "optB88-vdW": 1.03, "BEEF-vdW": 1.04}, {"member": "R = phenyl", "rev-vdW-DF2": -0.51, "r²SCAN+rVV10": -0.5, "optB88-vdW": -0.51, "BEEF-vdW": -0.51}, {"member": "R = benzyl", "rev-vdW-DF2": -0.65, "r²SCAN+rVV10": -0.64, "optB88-vdW": -0.65, "BEEF-vdW": -0.63}, {"member": "R = octyl", "rev-vdW-DF2": -0.74, "r²SCAN+rVV10": -0.73, "optB88-vdW": -0.74, "BEEF-vdW": -0.74}, {"member": "R = 11-aminoundecyl", "rev-vdW-DF2": -1.52, "r²SCAN+rVV10": -1.52, "optB88-vdW": -1.52, "BEEF-vdW": -1.49}, {"member": "R = undec-10-enyl", "rev-vdW-DF2": -0.5, "r²SCAN+rVV10": -0.48, "optB88-vdW": -0.5, "BEEF-vdW": -0.5}, {"member": "R = undecyl", "rev-vdW-DF2": -0.65, "r²SCAN+rVV10": -0.65, "optB88-vdW": -0.66, "BEEF-vdW": -0.66}, {"member": "R = 12,12,12-trifluorododecyl", "rev-vdW-DF2": 0.36, "r²SCAN+rVV10": 0.38, "optB88-vdW": 0.37, "BEEF-vdW": 0.38}, {"member": "R = biphenyl-4-yl", "rev-vdW-DF2": -0.46, "r²SCAN+rVV10": -0.45, "optB88-vdW": -0.46, "BEEF-vdW": -0.46}, {"member": "R = dodecyl", "rev-vdW-DF2": -0.75, "r²SCAN+rVV10": -0.75, "optB88-vdW": -0.75, "BEEF-vdW": -0.75}, {"member": "R = octadecyl", "rev-vdW-DF2": -0.75, "r²SCAN+rVV10": -0.75, "optB88-vdW": -0.75, "BEEF-vdW": -0.75}], "agreement": {"margin": 0.3, "all methods": {"on_each_member's_sign": {"agree": 13, "disagree": 0}, "on_each_pair's_order": {"agree": 33, "disagree": 0, "too_close_to_tell": 45}}, "r²SCAN+rVV10 against rev-vdW-DF2": {"on_each_member's_sign": {"agree": 13, "disagree": 0}, "on_each_pair's_order": {"agree": 33, "disagree": 0, "too_close_to_tell": 45}, "mean_difference": 0.00538, "mean_absolute_difference_as_percent_of_the_mean_size": 1.0, "mean_absolute_difference_in_changes_between_members_as_percent_of_their_mean_size": 1.6}, "optB88-vdW against rev-vdW-DF2": {"on_each_member's_sign": {"agree": 13, "disagree": 0}, "on_each_pair's_order": {"agree": 33, "disagree": 0, "too_close_to_tell": 45}, "mean_difference": 0.000769, "mean_absolute_difference_as_percent_of_the_mean_size": 0.5, "mean_absolute_difference_in_changes_between_members_as_percent_of_their_mean_size": 1.2}, "BEEF-vdW against rev-vdW-DF2": {"on_each_member's_sign": {"agree": 13, "disagree": 0}, "on_each_pair's_order": {"agree": 33, "disagree": 0, "too_close_to_tell": 45}, "mean_difference": 0.00769, "mean_absolute_difference_as_percent_of_the_mean_size": 1.3, "mean_absolute_difference_in_changes_between_members_as_percent_of_their_mean_size": 2.4}}}]}